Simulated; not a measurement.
{"material": "P-1 Ca₂V₂O₇(101) on P2/c LuTaO₄(010)", "family": "junctions of semiconductors and insulators", "design": {"substrate": "LuTaO4", "film": "Ca2V2O7", "fit": 1}, "method": "One abrupt interface between two stoichiometric slabs in vacuum, at 0 K, with the film strained to the substrate. Indices are on the axes of each space group's standard setting. Each crystal was relaxed beforehand in r²SCAN+rVV10 in VASP. The learned potential PET-MAD ranked its faces and endings, and with D3 chose the arrangement, and but for magnetic metals and some other magnets set the film's thinning and inner displacements and each slab's far face, which DFT holds as they are. r²SCAN+rVV10 in our DFT code (PAW, 480 eV, dipole correction) relaxed up to 6 Å on each side of the interface, and the same atoms of each slab alone, for up to three pairs of endings. The values are those of the pair with the highest work of separation less the cost of its two cuts, which is the potential's less what the bare slabs gain in DFT. Band edges are those of the unstrained bulk crystals in HSE06, plus any spin–orbit shift from r²SCAN in VASP, lined up by the atoms' potentials in each slab's middle, and followed to the interface along any field there.", "check_against_measurements": {"summary": "The valence offsets were compared with published measurements on 103 pairs, whatever face was measured, and the conduction offsets on 40, many of them derived from measured gaps. They were 0.91 and 0.93 eV off (root mean square). Half of the valence offsets were within 0.38 eV, but 19 missed by over 1 eV, and the worst by 3.9 eV. Sorted afterwards, those with a face that is said to be made neutral by a partly filled plane, or with a warning of a field, did no better than predicting no change, and those with a gap of over 6 eV were about 1.2 eV off. The work and the dipole are unchecked. About a fifth of the library was added after this comparison: most of its magnets, ordered alloys and semimetals, every crystal of over 24 atoms, and those with Pr, Nd or a noble gas.", "properties": {"valence offset": {"bar": "missed, with a mean error in a change of 0.92 eV, against a bar of 0.35 and 1.76 for predicting no change", "least_change_taken_as_resolved": "0.95 eV"}, "conduction offset": {"bar": "missed, with a mean error in a change of 0.70 eV, against a bar of 0.35 and 1.42 for predicting no change", "least_change_taken_as_resolved": "0.95 eV"}}}, "known_limit": "Where our DFT code holds a lanthanide's 4f shell in the core, it uses pslibrary's PAW files with an added f projector. That projector was set by agreement with VASP, so a repeat in VASP isn't wholly independent.", "warnings": ["The 4f electrons of Lu are held in the core, as for a trivalent atom, by pslibrary's PAW files with an added f projector that was set by agreement with VASP.", "Nothing tests how far the two crystals would react in time, or whether this interface could be grown. Other faces, endings or oxygen contents can give very different values."], "substrate": {"formula": "LuTaO4", "space_group": "P2/c", "lattice_lengths_A": [5.021, 5.373, 5.188], "face": "(010)", "cells_in_the_ending": 1, "outer_planes_before_relaxing": "O₂, Lu at 0.8 Å, Ta at 1.2 Å, O₂ at 1.9 Å", "on_the_relaxed_bare_face": "each element's outermost atom lies at a depth of 0.0 Å for O, 1.0 Å for Lu and 1.1 Å for Ta", "hse06_gap_eV": 5.71, "r2scan_rvv10_gap_without_spin_orbit_coupling_eV": 4.63, "spin_orbit_coupling_included": true, "bare_ionisation_energy_eV": 8.83, "bare_electron_affinity_eV": 3.13}, "film": {"formula": "Ca2V2O7", "space_group": "P-1", "lattice_lengths_A": [6.649, 6.915, 6.995], "face": "(101)", "cells_in_the_ending": 1, "outer_planes_before_relaxing": "CaO, V at 0.8 Å, O₂ at 1.3 Å, O₂ at 2.0 Å", "on_the_relaxed_bare_face": "each element's outermost atom lies at a depth of 0.0 Å for O, 0.7 Å for Ca and 1.2 Å for V", "note": "The lattice lengths are the unstrained crystal's, and the bare levels the strained film's.", "hse06_gap_eV": 4.51, "r2scan_rvv10_gap_without_spin_orbit_coupling_eV": 3.19, "spin_orbit_coupling_included": false, "bare_ionisation_energy_eV": 7.55, "bare_electron_affinity_eV": 3.04}, "fit": "1 cell of Ca₂V₂O₇(101) on 2 of LuTaO₄(010), with [010] along [101], in 51.8 Å² and 184 atoms; the film is strained by +5.0% and −1.1% in the plane and −2.3% along its normal", "values": {"valence_offset_eV": -0.17, "conduction_offset_eV": -1.36, "work_of_separation_J_per_m2": 0.75, "shortest_distance_across_A": 2.25, "interface_dipole_eV": -1.45, "alignment": "staggered (type II), with the lower conduction edge in Ca₂V₂O₇ and the higher valence edge in LuTaO₄"}, "standard_errors": {}, "definitions": {"valence_offset_eV": "The film's valence edge less the substrate's.", "conduction_offset_eV": "The film's conduction edge less the substrate's.", "work_of_separation_J_per_m2": "The energy to part the interface into two relaxed slabs, with the film still strained.", "shortest_distance_across_A": "The shortest distance between an atom of the substrate and one of the film.", "interface_dipole_eV": "How far joining raises the film's levels against the substrate's, from where a common vacuum level puts them."}, "search": ["the learned potential PET-MAD, with D3's dispersion, relaxed 32 placings, and has a work of separation of 0.78 J/m² for this one", "LuTaO₄ ends, before relaxing and in one cell of its face, in O₂, Lu at 0.8 Å, Ta at 1.2 Å, O₂ at 1.9 Å", "Ca₂V₂O₇ ends, before relaxing and in one cell of its face, in CaO, V at 0.8 Å, O₂ at 1.3 Å, O₂ at 2.0 Å"], "other_endings": [], "bonding": "shortest distance across 2.25 Å (O–Lu, the film's atom first); contacts within 1.17 times their covalent radii and 0.7 Å of both atoms' shortest: O–Lu 3.9 per nm² at 2.25–2.43 Å, Ca–O 3.9 per nm² at 2.42–2.43 Å, V–O 1.9 per nm² at 2.53 Å", "structure": {"cell_A": [[-4.493, 5.161, 0.0], [-5.549, -5.161, 0.0], [0.0, 0.0, 60.48]], "symbols": "O O Lu Ta O O O O Ta Lu O O O O Lu Ta O O O O Ta Lu O O O O Lu Ta O O O O Ta Lu O O O O Lu Ta O O O O Ta Lu O O O O Lu Ta O O O O Ta Lu O O O O Lu Ta O O O O Ta Lu O O O O Lu Ta O O O O Ta Lu O O O O Lu Ta O O O O Ta Lu O O O Ca V O O O O O Ca O V V O Ca O O O O O O V Ca Ca V O O O O O O Ca O V V O Ca O O O O O O V Ca Ca V O O O O O O Ca O V V O Ca O O O O O O V Ca Ca V O O O O O O Ca O V V O Ca O O O O O V Ca O", "substrate_atoms": 96, "positions_from_the_learned_potential_A": [[-3.37, 2.39, 7.65], [-1.39, 0.19, 7.65], [-4.63, 3.87, 8.61], [-2.38, 1.29, 8.73], [-8.73, 0.05, 9.5], [-6.6, -2.63, 9.5], [-1.33, -0.03, 10.31], [-3.42, 2.61, 10.31], [-7.66, -1.29, 11.0], [-5.42, -3.87, 11.36], [-6.5, -2.13, 12.18], [-8.83, -0.46, 12.18], [-3.57, 2.11, 13.07], [-1.19, 0.47, 13.07], [-4.62, 3.87, 13.88], [-2.38, 1.29, 14.26], [-8.71, -0.0, 14.97], [-6.62, -2.58, 14.97], [-1.33, 0.0, 15.69], [-3.43, 2.58, 15.69], [-7.66, -1.29, 16.4], [-5.42, -3.87, 16.78], [-6.47, -2.11, 17.59], [-8.85, -0.47, 17.59], [-3.57, 2.11, 18.44], [-1.19, 0.47, 18.44], [-4.62, 3.87, 19.25], [-2.38, 1.29, 19.63], [-8.71, -0.0, 20.34], [-6.62, -2.58, 20.34], [-1.33, 0.0, 21.06], [-3.43, 2.58, 21.06], [-7.66, -1.29, 21.77], [-5.42, -3.87, 22.15], [-6.47, -2.11, 22.96], [-8.85, -0.47, 22.96], [-3.54, 2.13, 23.82], [-1.2, 0.45, 23.84], [-4.62, 3.87, 24.69], [-2.37, 1.3, 25.01], [-8.69, 0.02, 25.76], [-6.63, -2.6, 25.69], [-1.29, -0.07, 26.53], [-3.46, 2.68, 26.47], [-7.57, -1.33, 27.25], [-5.35, -4.03, 27.56], [-6.69, -2.53, 28.38], [-8.26, -0.07, 28.38], [-3.9, -2.77, 7.65], [-6.41, 0.19, 7.65], [-5.16, -1.29, 8.61], [-7.4, 1.29, 8.73], [-3.71, 0.05, 9.5], [-6.07, 2.53, 9.5], [-6.36, -0.03, 10.31], [-3.95, -2.55, 10.31], [-2.64, -1.29, 11.0], [-4.89, 1.29, 11.36], [-5.97, 3.03, 12.18], [-3.81, -0.46, 12.18], [-4.1, -3.05, 13.07], [-6.21, 0.47, 13.07], [-5.15, -1.29, 13.88], [-7.4, 1.29, 14.26], [-3.69, -0.0, 14.97], [-6.09, 2.58, 14.97], [-6.35, 0.0, 15.69], [-3.95, -2.58, 15.69], [-2.64, -1.29, 16.4], [-4.89, 1.29, 16.78], [-5.94, 3.05, 17.59], [-3.83, -0.47, 17.59], [-4.1, -3.05, 18.44], [-6.21, 0.47, 18.44], [-5.15, -1.29, 19.25], [-7.4, 1.29, 19.63], [-3.69, -0.0, 20.34], [-6.09, 2.58, 20.34], [-6.35, 0.0, 21.06], [-3.95, -2.58, 21.06], [-2.64, -1.29, 21.77], [-4.89, 1.29, 22.15], [-5.94, 3.05, 22.96], [-3.83, -0.47, 22.96], [-4.07, -3.04, 23.84], [-6.24, 0.46, 23.84], [-5.16, -1.29, 24.68], [-7.41, 1.29, 25.03], [-3.67, 0.04, 25.69], [-6.13, 2.57, 25.72], [-6.24, -0.1, 26.49], [-4.07, -2.5, 26.51], [-2.76, -1.23, 27.22], [-4.93, 1.44, 27.49], [-6.45, 2.73, 28.33], [-3.59, -0.06, 28.39], [-6.63, -1.43, 52.83], [-8.08, 0.09, 52.02], [-5.7, -2.17, 51.65], [-5.52, -3.88, 51.84], [-4.28, -1.39, 51.37], [-6.73, 1.19, 50.7], [-3.72, 3.83, 50.69], [-6.56, -1.86, 50.07], [-0.87, 0.1, 49.89], [-2.94, 1.28, 49.85], [-2.7, 2.94, 49.66], [-7.17, 1.79, 49.2], [-2.34, -1.7, 49.1], [-4.46, -0.45, 49.15], [-4.37, -3.75, 48.84], [-6.14, 0.98, 48.09], [-8.52, -1.72, 48.08], [-0.81, 0.31, 47.61], [-5.31, -1.79, 47.38], [-3.5, 0.72, 47.18], [-5.25, -3.43, 47.05], [-4.82, 2.68, 46.9], [-7.07, -0.61, 46.43], [-2.16, 0.33, 46.3], [-8.42, 1.31, 46.14], [-2.15, -1.32, 46.04], [-6.58, -3.4, 45.73], [-3.43, 3.68, 45.24], [-5.72, 1.13, 45.18], [-3.0, 0.58, 44.5], [-2.96, -2.63, 44.31], [-5.07, -1.35, 44.27], [-4.67, 0.29, 44.1], [-3.75, 4.13, 43.63], [-8.91, 0.61, 43.46], [-6.52, -3.26, 43.42], [-5.43, 3.84, 43.23], [-8.25, -1.87, 42.55], [-4.99, 0.74, 42.49], [-2.9, -2.49, 42.01], [-1.77, 0.59, 41.69], [-5.55, -2.05, 41.59], [-1.77, -1.07, 41.43], [-6.9, -0.13, 41.29], [-3.59, 1.73, 40.82], [-4.23, -2.48, 40.69], [-4.95, 3.65, 40.53], [-8.71, 1.02, 40.43], [-3.11, -1.06, 40.12], [-5.51, 0.87, 39.63], [-7.79, -1.68, 39.57], [-5.07, -2.23, 38.89], [-9.52, -0.29, 38.7], [-1.59, 1.0, 38.66], [-6.75, -2.52, 38.49], [-5.82, 1.31, 38.02], [-5.43, 2.95, 37.85], [-3.05, -0.92, 37.81], [-7.5, 1.02, 37.62], [-4.78, 0.47, 36.94], [-7.06, -2.08, 36.88], [-9.46, -0.15, 36.4], [-3.84, -2.23, 36.08], [-2.07, 0.29, 35.98], [-8.33, 1.27, 35.82], [-3.42, 2.21, 35.68], [-5.67, -1.06, 35.28], [-0.75, -0.11, 35.07], [-7.0, 0.88, 34.94], [-5.15, 3.4, 34.73], [-5.19, -3.86, 34.51], [-7.59, -1.79, 33.97], [-4.33, 0.6, 34.15], [-1.62, 0.2, 33.28], [-5.96, 2.02, 33.04], [-3.67, -1.85, 33.02], [-3.33, -0.17, 32.98], [-7.69, -1.32, 32.36], [-7.32, 0.33, 32.22], [-4.98, -3.67, 32.28], [-3.83, 3.84, 31.76], [-6.71, -2.37, 31.45], [-3.84, 0.56, 31.57], [-6.21, 3.12, 30.97], [-0.58, 0.11, 29.6], [-4.85, 3.69, 30.27], [-2.42, 1.33, 30.02], [-4.05, 2.61, 29.21]], "relaxed_positions_A": [[-3.37, 2.39, 7.65], [-1.39, 0.19, 7.65], [-4.63, 3.87, 8.61], [-2.38, 1.29, 8.73], [-8.73, 0.05, 9.5], [-6.6, -2.63, 9.5], [-1.33, -0.03, 10.31], [-3.42, 2.61, 10.31], [-7.66, -1.29, 11.0], [-5.42, -3.87, 11.36], [-6.5, -2.13, 12.18], [-8.83, -0.46, 12.18], [-3.57, 2.11, 13.07], [-1.19, 0.47, 13.07], [-4.62, 3.87, 13.88], [-2.38, 1.29, 14.26], [-8.71, -0.0, 14.97], [-6.62, -2.58, 14.97], [-1.33, 0.0, 15.69], [-3.43, 2.58, 15.69], [-7.66, -1.29, 16.4], [-5.42, -3.87, 16.78], [-6.47, -2.11, 17.59], [-8.85, -0.47, 17.59], [-3.57, 2.11, 18.44], [-1.19, 0.47, 18.44], [-4.62, 3.87, 19.25], [-2.38, 1.29, 19.63], [-8.71, -0.0, 20.34], [-6.62, -2.58, 20.34], [-1.33, 0.0, 21.06], [-3.43, 2.58, 21.06], [-7.66, -1.29, 21.77], [-5.42, -3.87, 22.15], [-6.47, -2.11, 22.96], [-8.85, -0.47, 22.96], [-3.56, 2.13, 23.8], [-1.18, 0.46, 23.82], [-4.62, 3.87, 24.65], [-2.37, 1.31, 24.97], [-8.69, 0.02, 25.72], [-6.62, -2.59, 25.67], [-1.28, -0.06, 26.48], [-3.46, 2.68, 26.43], [-7.57, -1.32, 27.21], [-5.36, -4.02, 27.48], [-6.7, -2.54, 28.33], [-8.29, -0.07, 28.33], [-3.9, -2.77, 7.65], [-6.41, 0.19, 7.65], [-5.16, -1.29, 8.61], [-7.4, 1.29, 8.73], [-3.71, 0.05, 9.5], [-6.07, 2.53, 9.5], [-6.36, -0.03, 10.31], [-3.95, -2.55, 10.31], [-2.64, -1.29, 11.0], [-4.89, 1.29, 11.36], [-5.97, 3.03, 12.18], [-3.81, -0.46, 12.18], [-4.1, -3.05, 13.07], [-6.21, 0.47, 13.07], [-5.15, -1.29, 13.88], [-7.4, 1.29, 14.26], [-3.69, -0.0, 14.97], [-6.09, 2.58, 14.97], [-6.35, 0.0, 15.69], [-3.95, -2.58, 15.69], [-2.64, -1.29, 16.4], [-4.89, 1.29, 16.78], [-5.94, 3.05, 17.59], [-3.83, -0.47, 17.59], [-4.1, -3.05, 18.44], [-6.21, 0.47, 18.44], [-5.15, -1.29, 19.25], [-7.4, 1.29, 19.63], [-3.69, -0.0, 20.34], [-6.09, 2.58, 20.34], [-6.35, 0.0, 21.06], [-3.95, -2.58, 21.06], [-2.64, -1.29, 21.77], [-4.89, 1.29, 22.15], [-5.94, 3.05, 22.96], [-3.83, -0.47, 22.96], [-4.08, -3.04, 23.83], [-6.23, 0.46, 23.83], [-5.16, -1.28, 24.65], [-7.4, 1.29, 25.0], [-3.67, 0.03, 25.66], [-6.11, 2.57, 25.7], [-6.24, -0.08, 26.47], [-4.06, -2.51, 26.5], [-2.74, -1.22, 27.18], [-4.92, 1.45, 27.43], [-6.38, 2.8, 28.32], [-3.59, -0.04, 28.33], [-6.65, -1.45, 52.78], [-8.1, 0.07, 51.97], [-5.72, -2.2, 51.6], [-5.54, -3.9, 51.78], [-4.3, -1.42, 51.32], [-6.75, 1.17, 50.64], [-3.74, 3.81, 50.64], [-6.58, -1.88, 50.02], [-0.89, 0.08, 49.84], [-2.96, 1.26, 49.8], [-2.72, 2.92, 49.61], [-7.19, 1.77, 49.15], [-2.36, -1.72, 49.05], [-4.48, -0.47, 49.1], [-4.39, -3.77, 48.79], [-6.16, 0.96, 48.03], [-8.54, -1.74, 48.03], [-0.83, 0.29, 47.56], [-5.33, -1.81, 47.32], [-3.52, 0.69, 47.13], [-5.27, -3.46, 47.0], [-4.84, 2.66, 46.85], [-7.09, -0.64, 46.38], [-2.18, 0.31, 46.25], [-8.44, 1.28, 46.09], [-2.17, -1.34, 45.99], [-6.6, -3.43, 45.68], [-3.45, 3.66, 45.19], [-5.74, 1.11, 45.12], [-3.02, 0.56, 44.45], [-2.98, -2.66, 44.26], [-5.09, -1.37, 44.22], [-4.69, 0.27, 44.04], [-3.77, 4.11, 43.58], [-8.93, 0.59, 43.41], [-6.54, -3.29, 43.37], [-5.45, 3.82, 43.18], [-8.27, -1.9, 42.5], [-5.01, 0.72, 42.43], [-2.92, -2.51, 41.96], [-1.79, 0.56, 41.63], [-5.57, -2.08, 41.54], [-1.79, -1.09, 41.38], [-6.92, -0.16, 41.24], [-3.61, 1.71, 40.77], [-4.25, -2.51, 40.64], [-4.97, 3.63, 40.48], [-8.73, 1.0, 40.38], [-3.13, -1.08, 40.07], [-5.53, 0.84, 39.58], [-7.81, -1.71, 39.51], [-5.09, -2.26, 38.84], [-9.54, -0.31, 38.65], [-1.61, 0.97, 38.61], [-6.77, -2.55, 38.43], [-5.84, 1.29, 37.97], [-5.45, 2.93, 37.8], [-3.07, -0.94, 37.76], [-7.52, 1.0, 37.57], [-4.8, 0.45, 36.89], [-7.08, -2.1, 36.82], [-9.48, -0.17, 36.35], [-3.86, -2.25, 36.02], [-2.09, 0.27, 35.93], [-8.35, 1.25, 35.77], [-3.44, 2.19, 35.63], [-5.68, -1.09, 35.2], [-0.77, -0.14, 35.02], [-7.02, 0.86, 34.89], [-5.17, 3.37, 34.68], [-5.21, -3.89, 34.45], [-7.66, -1.82, 33.92], [-4.35, 0.58, 34.1], [-1.63, 0.19, 33.24], [-5.97, 2.0, 32.98], [-3.7, -1.87, 32.97], [-3.34, -0.19, 32.93], [-7.72, -1.34, 32.31], [-7.31, 0.29, 32.18], [-4.99, -3.7, 32.21], [-3.84, 3.84, 31.66], [-6.73, -2.4, 31.42], [-3.84, 0.56, 31.53], [-6.23, 3.11, 30.94], [-0.59, 0.09, 29.52], [-4.9, 3.66, 30.18], [-2.41, 1.32, 29.96], [-4.04, 2.57, 29.16]], "largest_force_eV_per_A": 0.028}, "notes_on_the_results": {"warnings": ["In the slab of Ca₂V₂O₇, the elements' potentials have shifted from the bulk's by amounts that differ by 0.27 eV, and their mean places its edges."]}, "run_times": ["structure search with the learned potential PET-MAD and D3 (184 atoms): 696 s on 16 vCPUs (AMD EPYC).", "r²SCAN+rVV10 potentials and edges of a bulk crystal in our DFT code (12 atoms): 5 s on 16 vCPUs (AMD EPYC).", "HSE06 band edges of a bulk crystal in our DFT code (12 atoms): 39 s on 16 vCPUs (AMD EPYC).", "r²SCAN+rVV10 potentials and edges of a bulk crystal in our DFT code (22 atoms): 8 s on 16 vCPUs (AMD EPYC).", "HSE06 band edges of a bulk crystal in our DFT code (22 atoms): 12 s on 60 vCPUs (AMD EPYC).", "r²SCAN+rVV10 relaxation of a slab in our DFT code, 2 runs (96 to 184 atoms): 305 to 4,232 s each on 16 vCPUs (Intel Xeon).", "r²SCAN+rVV10 single point of a slab in our DFT code, 2 runs (96 to 184 atoms): 201 to 3,822 s each on 16 vCPUs (AMD EPYC, Intel Xeon).", "r²SCAN+rVV10 relaxation of a slab in our DFT code (88 atoms): 63 s on 16 vCPUs (AMD EPYC).", "r²SCAN+rVV10 single point of a slab in our DFT code (88 atoms): 74 s on 16 vCPUs (Intel Xeon)."]}